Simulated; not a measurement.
{"material": "Pnma YScO₃(110) on P6₃/mmc BaNiO₃(10-10)", "family": "junctions of semiconductors and insulators", "design": {"substrate": "BaNiO3", "film": "YScO3", "fit": 1}, "method": "One abrupt interface between two stoichiometric slabs in vacuum, at 0 K, with the film strained to the substrate. Indices are on the axes of each space group's standard setting. Each crystal was relaxed beforehand in r²SCAN+rVV10 in VASP. The learned potential PET-MAD ranked its faces and endings, and with D3 chose the arrangement, and but for magnetic metals and some other magnets set the film's thinning and inner displacements and each slab's far face, which DFT holds as they are. r²SCAN+rVV10 in our DFT code (PAW, 480 eV, dipole correction) relaxed up to 6 Å on each side of the interface, and the same atoms of each slab alone, for up to three pairs of endings. The values are those of the pair with the highest work of separation less the cost of its two cuts, which is the potential's less what the bare slabs gain in DFT. Band edges are those of the unstrained bulk crystals in HSE06, plus any spin–orbit shift from r²SCAN in VASP, lined up by the atoms' potentials in each slab's middle, and followed to the interface along any field there.", "check_against_measurements": {"summary": "The valence offsets were compared with published measurements on 103 pairs, whatever face was measured, and the conduction offsets on 40, many of them derived from measured gaps. They were 0.91 and 0.93 eV off (root mean square). Half of the valence offsets were within 0.38 eV, but 19 missed by over 1 eV, and the worst by 3.9 eV. Sorted afterwards, those with a face that is said to be made neutral by a partly filled plane, or with a warning of a field, did no better than predicting no change, and those with a gap of over 6 eV were about 1.2 eV off. The work and the dipole are unchecked. About a fifth of the library was added after this comparison: most of its magnets, ordered alloys and semimetals, every crystal of over 24 atoms, and those with Pr, Nd or a noble gas.", "properties": {"valence offset": {"bar": "missed, with a mean error in a change of 0.92 eV, against a bar of 0.35 and 1.76 for predicting no change", "least_change_taken_as_resolved": "0.95 eV"}, "conduction offset": {"bar": "missed, with a mean error in a change of 0.70 eV, against a bar of 0.35 and 1.42 for predicting no change", "least_change_taken_as_resolved": "0.95 eV"}}}, "warnings": ["Nothing tests how far the two crystals would react in time, or whether this interface could be grown. Other faces, endings or oxygen contents can give very different values."], "caution": "Some of these results are doubtful; see the notes after them.", "substrate": {"formula": "BaNiO3", "space_group": "P6_3/mmc", "lattice_lengths_A": [5.616, 5.616, 4.764], "face": "(10-10)", "cells_in_the_ending": 1, "outer_planes_before_relaxing": "BaO, O₂ at 0.9 Å, Ni₂ at 1.6 Å, O₂ at 2.3 Å", "on_the_relaxed_bare_face": "each element's outermost atom lies at a depth of 0.0 Å for O, 0.0 Å for Ba and 1.4 Å for Ni", "hse06_gap_eV": 3.2, "r2scan_rvv10_gap_without_spin_orbit_coupling_eV": 1.62, "spin_orbit_coupling_included": true, "bare_ionisation_energy_eV": 5.3, "bare_electron_affinity_eV": 2.1}, "film": {"formula": "YScO3", "space_group": "Pnma", "lattice_lengths_A": [5.715, 7.888, 5.417], "face": "(110)", "cells_in_the_ending": 1, "outer_planes_before_relaxing": "Y, O₂ at 0.5 Å, O at 0.9 Å, Sc₂ at 1.5 Å (the cut goes through a plane of YO₃, and leaves it partly filled, with O₂)", "on_the_relaxed_bare_face": "each element's outermost atom lies at a depth of 0.0 Å for O, 0.0 Å for Y and 1.1 Å for Sc", "note": "The lattice lengths are the unstrained crystal's, and the bare levels the strained film's.", "hse06_gap_eV": 6.3, "r2scan_rvv10_gap_without_spin_orbit_coupling_eV": 5.03, "spin_orbit_coupling_included": true, "bare_ionisation_energy_eV": 6.11, "bare_electron_affinity_eV": -0.19}, "fit": "1 cell of YScO₃(110) on 2 of BaNiO₃(10-10), with [001] along [1-210], in 53.5 Å² and 180 atoms; the film is strained by +3.7% and −2.2% in the plane and −0.4% along its normal", "values": {"valence_offset_eV": 0.22, "conduction_offset_eV": 3.33, "work_of_separation_J_per_m2": 1.13, "shortest_distance_across_A": 2.35, "interface_dipole_eV": 1.03, "alignment": "staggered (type II), with the lower conduction edge in BaNiO₃ and the higher valence edge in YScO₃"}, "standard_errors": {}, "definitions": {"valence_offset_eV": "The film's valence edge less the substrate's.", "conduction_offset_eV": "The film's conduction edge less the substrate's.", "work_of_separation_J_per_m2": "The energy to part the interface into two relaxed slabs, with the film still strained.", "shortest_distance_across_A": "The shortest distance between an atom of the substrate and one of the film.", "interface_dipole_eV": "How far joining raises the film's levels against the substrate's, from where a common vacuum level puts them."}, "search": ["the learned potential PET-MAD, with D3's dispersion, relaxed 32 placings of 2 pairs of endings, and has a work of separation of 1.28 J/m² for this one", "BaNiO₃ ends, before relaxing and in one cell of its face, in BaO, O₂ at 0.9 Å, Ni₂ at 1.6 Å, O₂ at 2.3 Å", "YScO₃ ends, before relaxing and in one cell of its face, in Y, O₂ at 0.5 Å, O at 0.9 Å, Sc₂ at 1.5 Å (the cut goes through a plane of YO₃, and leaves it partly filled, with O₂)"], "other_endings": ["in the same DFT with YScO₃ ending in O₂, YO at 0.7 Å, Sc₂ at 1.4 Å, YO at 2.1 Å (the cut goes through a plane of YO₃, and leaves it partly filled, with O₂), which ranks 0.15 J/m² behind: valence offset +0.37 eV, conduction offset +3.48 eV, dipole +2.75 eV and work of separation 1.08 J/m², with a bare ionisation energy of 7.68 eV for YScO₃ and Y–O nearest across (its joined cell's furthest atom, of Y, moved 1.38 Å; less sure, for a rearranged joined cell)"], "bonding": "shortest distance across 2.35 Å (Y–O, the film's atom first); contacts within 1.17 times their covalent radii and 0.7 Å of both atoms' shortest: Y–O 5.6 per nm² at 2.35–2.59 Å, O–Ba 5.6 per nm² at 2.60–2.88 Å, Sc–Ba 1.9 per nm² at 3.46 Å", "structure": {"cell_A": [[0.0, 5.616, 0.0], [-9.527, 0.0, 0.0], [0.0, 0.0, 56.0]], "symbols": "Ba O O O Ni Ni O O O Ba Ba O O O Ni Ni O O O Ba Ba O O O Ni Ni O O O Ba Ba O O O Ni Ni O O O Ba Ba O O O Ni Ni O O O Ba Ba O O O Ni Ni O O O Ba Ba O O O Ni Ni O O O Ba Ba O O O Ni Ni O O O Ba Ba O O O Ni Ni O O O Ba Ba O O O Ni Ni O O O Ba Y O O O Sc Sc O Y O O O O Y O Sc Sc O Y O O O O Y O Sc Sc O Y O O O O Y O Sc Sc O Y O O O O Y O Sc Sc O Y O O O O Y O Sc Sc O Y O O O O Y O Sc Sc O Y O O O O Y O Sc Sc O O O Y", "substrate_atoms": 100, "positions_from_the_learned_potential_A": [[-1.19, 2.81, 6.86], [-1.19, 0.0, 6.85], [-3.57, 4.34, 7.58], [-3.57, 1.27, 7.58], [-2.39, 0.0, 8.26], [-4.75, 0.0, 8.26], [-1.19, 1.26, 8.99], [-1.19, 4.36, 8.99], [-3.57, 0.0, 9.73], [-3.58, 2.81, 9.97], [-1.19, 5.62, 11.56], [-1.19, 2.81, 11.74], [-3.57, 1.56, 12.46], [-3.57, 4.06, 12.46], [-2.38, 2.81, 13.18], [-4.76, 2.81, 13.18], [-1.19, 4.06, 13.9], [-1.19, 1.56, 13.9], [-3.57, 2.81, 14.63], [-3.57, 0.0, 14.8], [-1.19, 2.81, 16.43], [-1.19, 5.62, 16.6], [-3.57, 4.37, 17.33], [-3.57, 1.25, 17.33], [-2.38, 5.62, 18.05], [-4.76, 5.62, 18.05], [-1.19, 1.25, 18.77], [-1.19, 4.37, 18.77], [-3.57, 5.62, 19.49], [-3.57, 2.81, 19.67], [-1.19, 5.62, 21.29], [-1.19, 2.81, 21.47], [-3.57, 1.56, 22.19], [-3.57, 4.06, 22.19], [-2.38, 2.81, 22.91], [-4.76, 2.81, 22.91], [-1.19, 4.06, 23.63], [-1.19, 1.56, 23.63], [-3.57, 2.81, 24.35], [-3.6, 5.61, 24.52], [-1.21, 2.81, 26.1], [-1.28, 5.61, 26.37], [-3.67, 4.32, 27.01], [-3.67, 1.18, 27.05], [-2.47, 5.56, 27.78], [-4.86, 5.55, 27.78], [-1.32, 1.24, 28.52], [-1.25, 4.35, 28.53], [-3.69, 5.46, 29.18], [-3.46, 2.68, 29.24], [-5.96, 2.81, 6.86], [-5.95, 0.0, 6.85], [-8.33, 4.34, 7.58], [-8.33, 1.27, 7.58], [-7.15, 0.0, 8.26], [-9.52, 0.0, 8.26], [-5.95, 1.26, 8.99], [-5.95, 4.36, 8.99], [-8.33, 0.0, 9.73], [-8.34, 2.81, 9.97], [-5.95, 5.62, 11.56], [-5.95, 2.81, 11.74], [-8.34, 1.56, 12.46], [-8.34, 4.06, 12.46], [-7.15, 2.81, 13.18], [0.0, 2.81, 13.18], [-5.95, 4.06, 13.9], [-5.95, 1.56, 13.9], [-8.34, 2.81, 14.63], [-8.34, 0.0, 14.8], [-5.95, 2.81, 16.43], [-5.95, 5.62, 16.6], [-8.34, 4.37, 17.33], [-8.34, 1.25, 17.33], [-7.15, 5.62, 18.05], [0.0, 5.62, 18.05], [-5.95, 1.25, 18.77], [-5.95, 4.37, 18.77], [-8.34, 5.62, 19.49], [-8.34, 2.81, 19.67], [-5.95, 5.62, 21.29], [-5.95, 2.81, 21.47], [-8.34, 1.56, 22.19], [-8.34, 4.06, 22.19], [-7.15, 2.81, 22.91], [0.0, 2.81, 22.91], [-5.95, 4.06, 23.63], [-5.95, 1.56, 23.63], [-8.34, 2.81, 24.35], [-8.35, 0.01, 24.55], [-6.03, 2.81, 26.17], [-6.09, 0.02, 26.39], [-8.42, 4.42, 27.13], [-8.43, 1.32, 27.14], [-7.24, 0.04, 27.88], [-0.1, 0.05, 27.84], [-5.97, 1.2, 28.69], [-6.08, 4.37, 28.59], [-8.47, 0.1, 29.26], [-8.56, 2.99, 29.41], [-6.06, 2.61, 49.15], [-7.98, 3.64, 49.15], [-6.26, 0.51, 49.04], [-3.93, 1.95, 48.71], [-4.46, 0.13, 48.07], [-9.35, 2.84, 48.03], [-5.6, 3.87, 47.47], [-7.47, 5.31, 47.34], [-2.84, 4.82, 47.31], [-1.24, 1.82, 46.93], [-9.49, 4.41, 46.87], [-7.94, 1.94, 46.89], [-3.25, 2.78, 46.76], [-5.22, 0.98, 46.41], [-6.25, 2.7, 45.77], [-1.47, 5.59, 45.98], [-7.26, 4.42, 45.26], [-9.33, 2.79, 44.96], [-4.51, 3.42, 44.94], [-2.89, 0.98, 44.73], [-1.74, 3.84, 44.7], [-0.11, 0.63, 44.46], [-4.84, 5.57, 44.43], [-6.85, 1.62, 44.14], [-7.89, 5.51, 43.57], [-3.13, 2.71, 43.58], [-8.94, 3.78, 43.0], [-1.37, 5.45, 42.68], [-6.14, 4.79, 42.69], [-4.54, 1.63, 42.44], [-3.34, 4.44, 42.4], [-1.76, 1.99, 42.16], [-6.51, 2.63, 42.16], [-8.51, 0.97, 41.86], [-0.01, 2.71, 41.27], [-4.77, 5.51, 41.27], [-1.03, 4.44, 40.69], [-3.02, 2.78, 40.38], [-7.78, 3.43, 40.39], [-6.2, 0.98, 40.15], [-5.0, 3.78, 40.11], [-3.39, 0.62, 39.86], [-8.17, 5.58, 39.86], [-0.59, 1.63, 39.55], [-1.64, 5.51, 38.97], [-6.41, 2.71, 38.97], [-2.69, 3.78, 38.39], [-4.65, 5.45, 38.07], [-9.42, 4.79, 38.08], [-7.82, 1.63, 37.84], [-6.62, 4.44, 37.79], [-5.04, 1.99, 37.55], [-0.26, 2.63, 37.55], [-2.26, 0.97, 37.25], [-3.28, 2.71, 36.67], [-8.05, 5.51, 36.67], [-4.32, 4.44, 36.11], [-6.35, 2.74, 35.85], [-1.55, 3.43, 35.79], [-9.44, 1.05, 35.57], [-8.29, 3.78, 35.52], [-6.69, 0.6, 35.29], [-1.84, 5.59, 35.26], [-3.98, 1.61, 35.02], [-4.94, 5.51, 34.42], [-0.19, 2.8, 34.25], [-5.91, 3.72, 33.91], [-7.96, 5.6, 33.44], [-3.18, 4.78, 33.45], [-1.7, 1.61, 33.44], [-0.45, 4.65, 33.31], [-8.41, 2.01, 32.83], [-3.72, 2.58, 33.03], [-5.74, 0.98, 32.72], [-6.65, 2.87, 32.3], [-1.9, 0.11, 32.19], [-7.38, 4.56, 31.57], [-4.9, 3.43, 31.31], [-3.35, 1.1, 31.38], [-5.4, 5.47, 30.76]], "relaxed_positions_A": [[-1.19, 2.81, 6.86], [-1.19, 0.0, 6.85], [-3.57, 4.34, 7.58], [-3.57, 1.27, 7.58], [-2.39, 0.0, 8.26], [-4.75, 0.0, 8.26], [-1.19, 1.26, 8.99], [-1.19, 4.36, 8.99], [-3.57, 0.0, 9.73], [-3.58, 2.81, 9.97], [-1.19, 5.62, 11.56], [-1.19, 2.81, 11.74], [-3.57, 1.56, 12.46], [-3.57, 4.06, 12.46], [-2.38, 2.81, 13.18], [-4.76, 2.81, 13.18], [-1.19, 4.06, 13.9], [-1.19, 1.56, 13.9], [-3.57, 2.81, 14.63], [-3.57, 0.0, 14.8], [-1.19, 2.81, 16.43], [-1.19, 5.62, 16.6], [-3.57, 4.37, 17.33], [-3.57, 1.25, 17.33], [-2.38, 5.62, 18.05], [-4.76, 5.62, 18.05], [-1.19, 1.25, 18.77], [-1.19, 4.37, 18.77], [-3.57, 5.62, 19.49], [-3.57, 2.81, 19.67], [-1.19, 5.62, 21.29], [-1.19, 2.81, 21.47], [-3.57, 1.56, 22.19], [-3.57, 4.06, 22.19], [-2.38, 2.81, 22.91], [-4.76, 2.81, 22.91], [-1.19, 4.06, 23.63], [-1.19, 1.56, 23.63], [-3.57, 2.81, 24.35], [-3.61, 5.61, 24.52], [-1.21, 2.8, 26.12], [-1.28, 5.61, 26.33], [-3.68, 4.32, 26.98], [-3.68, 1.17, 27.02], [-2.47, 5.56, 27.75], [-4.87, 5.55, 27.75], [-1.32, 1.24, 28.48], [-1.26, 4.35, 28.5], [-3.69, 5.48, 29.14], [-3.46, 2.68, 29.25], [-5.96, 2.81, 6.86], [-5.95, 0.0, 6.85], [-8.33, 4.34, 7.58], [-8.33, 1.27, 7.58], [-7.15, 0.0, 8.26], [-9.52, 0.0, 8.26], [-5.95, 1.26, 8.99], [-5.95, 4.36, 8.99], [-8.33, 0.0, 9.73], [-8.34, 2.81, 9.97], [-5.95, 5.62, 11.56], [-5.95, 2.81, 11.74], [-8.34, 1.56, 12.46], [-8.34, 4.06, 12.46], [-7.15, 2.81, 13.18], [0.0, 2.81, 13.18], [-5.95, 4.06, 13.9], [-5.95, 1.56, 13.9], [-8.34, 2.81, 14.63], [-8.34, 0.0, 14.8], [-5.95, 2.81, 16.43], [-5.95, 5.62, 16.6], [-8.34, 4.37, 17.33], [-8.34, 1.25, 17.33], [-7.15, 5.62, 18.05], [0.0, 5.62, 18.05], [-5.95, 1.25, 18.77], [-5.95, 4.37, 18.77], [-8.34, 5.62, 19.49], [-8.34, 2.81, 19.67], [-5.95, 5.62, 21.29], [-5.95, 2.81, 21.47], [-8.34, 1.56, 22.19], [-8.34, 4.06, 22.19], [-7.15, 2.81, 22.91], [0.0, 2.81, 22.91], [-5.95, 4.06, 23.63], [-5.95, 1.56, 23.63], [-8.34, 2.81, 24.35], [-8.35, 0.0, 24.56], [-6.03, 2.81, 26.19], [-6.1, 0.02, 26.36], [-8.42, 4.42, 27.11], [-8.43, 1.31, 27.12], [-7.25, 0.04, 27.85], [-0.1, 0.05, 27.81], [-5.98, 1.2, 28.65], [-6.08, 4.37, 28.56], [-8.47, 0.09, 29.23], [-8.57, 3.0, 29.43], [-6.06, 2.62, 49.15], [-7.97, 3.65, 49.15], [-6.26, 0.52, 49.04], [-3.92, 1.96, 48.71], [-4.46, 0.14, 48.07], [-9.35, 2.85, 48.03], [-5.59, 3.88, 47.47], [-7.46, 5.32, 47.34], [-2.83, 4.83, 47.31], [-1.23, 1.83, 46.93], [-9.48, 4.42, 46.88], [-7.93, 1.95, 46.89], [-3.24, 2.79, 46.76], [-5.21, 0.99, 46.41], [-6.25, 2.71, 45.77], [-1.46, 5.6, 45.98], [-7.25, 4.43, 45.26], [-9.33, 2.8, 44.96], [-4.51, 3.43, 44.94], [-2.88, 0.99, 44.73], [-1.73, 3.85, 44.7], [-0.1, 0.64, 44.47], [-4.83, 5.58, 44.43], [-6.84, 1.63, 44.14], [-7.89, 5.52, 43.58], [-3.12, 2.72, 43.58], [-8.93, 3.79, 43.0], [-1.37, 5.46, 42.68], [-6.14, 4.8, 42.69], [-4.53, 1.64, 42.44], [-3.34, 4.45, 42.4], [-1.75, 2.0, 42.16], [-6.51, 2.64, 42.16], [-8.5, 0.98, 41.86], [0.0, 2.72, 41.28], [-4.76, 5.52, 41.27], [-1.03, 4.45, 40.69], [-3.02, 2.79, 40.39], [-7.77, 3.44, 40.39], [-6.19, 0.99, 40.15], [-4.99, 3.79, 40.11], [-3.39, 0.63, 39.86], [-8.16, 5.59, 39.87], [-0.59, 1.64, 39.55], [-1.64, 5.52, 38.97], [-6.4, 2.72, 38.97], [-2.69, 3.79, 38.39], [-4.64, 5.46, 38.07], [-9.42, 4.8, 38.08], [-7.81, 1.64, 37.84], [-6.62, 4.45, 37.79], [-5.03, 2.0, 37.55], [-0.26, 2.64, 37.56], [-2.26, 0.98, 37.25], [-3.28, 2.72, 36.67], [-8.04, 5.52, 36.67], [-4.31, 4.45, 36.1], [-6.34, 2.76, 35.87], [-1.54, 3.44, 35.78], [-9.43, 1.05, 35.54], [-8.29, 3.79, 35.49], [-6.68, 0.62, 35.27], [-1.85, 5.6, 35.28], [-3.98, 1.61, 35.02], [-4.94, 5.51, 34.43], [-0.19, 2.8, 34.25], [-5.91, 3.73, 33.9], [-7.96, 5.6, 33.44], [-3.19, 4.78, 33.45], [-1.7, 1.61, 33.46], [-0.45, 4.64, 33.27], [-8.41, 2.01, 32.8], [-3.72, 2.58, 33.04], [-5.72, 0.99, 32.7], [-6.64, 2.87, 32.3], [-1.9, 0.11, 32.23], [-7.36, 4.56, 31.53], [-4.88, 3.44, 31.28], [-3.32, 1.11, 31.35], [-5.38, 5.48, 30.78]], "largest_force_eV_per_A": 0.076}, "notes_on_the_results": {"warnings": ["YScO₃'s bare levels, and so the dipole, are those of its partly filled plane, and may be far from a real surface's. So may the line-up, where the crystals hardly bond."]}, "run_times": ["structure search with the learned potential PET-MAD and D3 (180 atoms): 476 s on 16 vCPUs (AMD EPYC).", "r²SCAN+rVV10 potentials and edges of a bulk crystal in our DFT code, 2 runs (10 to 20 atoms): 5 to 13 s each on 16 vCPUs (AMD EPYC).", "HSE06 band edges of a bulk crystal in our DFT code (10 atoms): 9 s on 16 vCPUs (AMD EPYC).", "HSE06 band edges of a bulk crystal in our DFT code (20 atoms): 14 s on 60 vCPUs (AMD EPYC).", "r²SCAN+rVV10 relaxation of a slab in our DFT code, 5 runs (80 to 180 atoms): 48 to 1,640 s each on 16 vCPUs (AMD EPYC, Intel Xeon).", "r²SCAN+rVV10 single point of a slab in our DFT code, 5 runs (80 to 180 atoms): 38 to 308 s each on 16 vCPUs (AMD EPYC, Intel Xeon)."]}